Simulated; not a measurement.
{"series": "Ir clusters on monolayer 1T-SnS₂", "what_changes": "the number of atoms", "about": "These values are gathered from the members' own records, and the series may have further members that aren't given here. A pair of members is compared in the methods that have both. The methods disagree on it if two put it in opposite orders, each by more than any stated margin, and it's otherwise too close to tell if one is within that margin. Signs are counted likewise. A percentage is null where the mean size is within the margin. Agreement between methods doesn't show that they're right.", "quantities": [{"quantity": "energy per atom over the bulk metal, in eV", "methods_and_checks": ["Slab DFT in our DFT code, on the lowest flat and heaped clusters that a search with learned potentials and DFT found. Each semilocal method relaxed those, and any hybrid's or VASP's values are single points. A positive binding is a gain. One that breaks or much stretches a bond of the slab counts as reacted, and is used only where no other was found, or where most clusters react. A cluster is heaped if an atom sits on top of others, or stands over 1.2 Å above one and clearly further from the slab, so an upright one counts. Any other is called flat, and can be tilted, puckered or even three-dimensional. Either may be a saddle. This method missed our own marks against measurements. In r²SCAN+rVV10, dimers' binding on metals had a median error of 47% (0.09 eV; always guessing the measured median gives 34%), too strong in 6 of 14, with the right sign in 10 of 11 changes over 0.1 eV. Lone atoms' binding, nearly all on metals, had a median error of 26% (0.53 eV; always guessing the measured median gives 15%), too strong in 21 of 26, with the right sign in 48 of 62 changes over 0.1 eV. Whether the flat cluster of six is the lower gave the observed wetting in 50 of 59 pairs, and wrongly said 'wets' in 9 and 'does not wet' in 0, while guessing that metals alone are wetted gets 50. No nitride, silica or passivated face was among these. The search can miss a form's lowest cluster, and the slab, its mesh or a sheet's cell can be too small. A search of twice the effort from another seed, on 25 random pairs whose surface mostly stays intact, ended over 0.1 eV lower for 8 of 129 structures and as much higher for 1 (by at most 1.2 eV, or 11% of that one's binding against free atoms). It found 6 forms that the first hadn't, and missed 3. With a denser mesh (and a metal one layer thicker) or a wider sheet, the binding per atom of 12 clusters of four against free atoms moved by at most 0.09 eV (2%). Heaped less flat moved by at most 0.11 eV (10% of its mean size), but for one case whose new search missed the lowest heap, by 2.0 eV."], "members": [{"member": "2 atoms", "note": "The surface reacts, and a lower structure may well have been missed.", "r²SCAN+rVV10": 1.05, "PBEsol": 0.81, "rev-vdW-DF2": 0.8}, {"member": "3 atoms", "note": "The surface reacts, and a lower structure may well have been missed.", "r²SCAN+rVV10": 1.01, "PBEsol": 0.76, "rev-vdW-DF2": 0.77}], "agreement": {"margin": 0.04, "all methods": {"on_each_member's_sign": {"agree": 2, "disagree": 0}, "on_each_pair's_order": {"agree": 0, "disagree": 0, "too_close_to_tell": 1}}, "PBEsol against r²SCAN+rVV10": {"on_each_member's_sign": {"agree": 2, "disagree": 0}, "on_each_pair's_order": {"agree": 0, "disagree": 0, "too_close_to_tell": 1}, "mean_difference": -0.245, "mean_absolute_difference_as_percent_of_the_mean_size": 23.8, "mean_absolute_difference_in_changes_between_members_as_percent_of_their_mean_size": 25.0}, "rev-vdW-DF2 against r²SCAN+rVV10": {"on_each_member's_sign": {"agree": 2, "disagree": 0}, "on_each_pair's_order": {"agree": 0, "disagree": 0, "too_close_to_tell": 1}, "mean_difference": -0.245, "mean_absolute_difference_as_percent_of_the_mean_size": 23.8, "mean_absolute_difference_in_changes_between_members_as_percent_of_their_mean_size": 25.0}}}]}